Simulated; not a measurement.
{"reaction": "RhF6 + Al(CH3)2Cl → RhClF5 + Al(CH3)2F", "what": "Exchange of ligands in the gas: F on Rh changes places with Cl on the Al of Al(CH3)2Cl.", "about": "One reaction of two uncharged molecules in the gas. The first is a precursor for atomic layer or chemical vapour deposition, a fragment of one or the product of its earlier exchanges, and the other a co-reactant, etchant, by-product or radical that it may meet. Such reactions run where doses overlap, and are only analogues of those on a surface. The reaction was listed by rule, so the same pair may react faster in another way, and its molecules may never have been made. Each is taken as a monomer, though some, such as BH3 and many of Al's, dimerise. Formulas show which atoms are joined, and no multiple bonds.", "method": {"program": "PySCF 2.15.1, in Gaussian basis sets with density fitting. Elements beyond Kr have scalar-relativistic core potentials, and lighter ones no relativity.", "search": "The learned potential OrbMol-v2 searched each molecule's shapes, conformers and spins. It sought the path from random guesses with the bonds half made, and by drawing the free molecules together, and followed each saddle down on both sides. Isomers of one complex are taken to interconvert freely.", "structures": "The lowest few forms of each molecule and the lowest path's saddles were relaxed in ωB97X-D3(BJ), in def2-TZVP with def2-SVP on C and H. So were that path's intermediates, and the reactants' complex and the deepest one where the potential binds them by over 34 kJ/mol, in one whole spin. That functional also gave the harmonic vibrations (by finite differences), the dipoles, the Mayer bond orders and the Hirshfeld charges, whose free atoms are spherical, spin-restricted Hartree–Fock ones.", "energies": "Single points on those structures in def2-TZVPD, with no counterpoise correction. ωB97M-V is the main method, and each molecule has the spin that is lowest in it. Open shells are unrestricted, and so is a singlet saddle, pair's complex or molecule with a partly filled d shell, where ωB97X-D3(BJ) finds that lower. Those states were tested for stability only in that functional, from which the others start. The d⁰ molecules of Cr, Ru and Os were tested too, unless a doubt says otherwise, but are taken as open shells only where all four functionals prefer that by 8 kJ/mol or more, since exact exchange favours it. Other singlet molecules are restricted and untested. r²SCAN has no exact exchange, and usually puts barriers too low. Spin–orbit coupling is left out, but for the levels of free O, OH and halogen atoms, which are from separate first-order PBE0 runs in our DFT code.", "CCSD(T)": "On restricted Hartree–Fock orbitals with a frozen core, in def2-TZVPP, plus MP2's change on going to def2-QZVPP. It isn't extrapolated to a complete basis. Transition metals' outer s and p shells, and the d shells of Ga to Br and In to I, are correlated in these valence bases with no counterpoise correction, which overbinds their saddles and complexes (by up to 26 kJ/mol, or 39%, in a few tests in MP2).", "thermal_terms": "Ideal gases at 1 bar, of rigid rotors with unscaled harmonic vibrations, each in one conformer. The entropy of modes under about 100 cm⁻¹ is damped by Grimme's formula. All the methods share these terms."}, "known_errors": ["Against measurements on small molecules, ωB97M-V missed three of our five marks. Its reaction enthalpies are off by 7 kJ/mol on average (8%) in 27 cases with no transition metal, which passed, and by 20 (24%) in 14 with one, which missed. Its 16 rates of abstraction are off threefold on average, which passed. Its 12 other rates are off twentyfold, and their changes between like cases by 106%, which missed. The worst are its only two of transition metals: Ti(NMe2)4 with NH3 is ten million times too slow, for no known reason, and Fe(CO)4 with H2, which changes spin, 20,000 times too fast. Its 20 activation energies are off by 7 kJ/mol (42%), which missed. In that order CCSD(T), which lacks that Ti case, is off by 6%, 16%, elevenfold, eightfold and 21%. Four more cases have no calculated rate. Nearly all the rates are of silanes and germanes, and none is of Mo, W, Ru, Rh or Ir, nor of an exchange between centres, a silylation, an addition to an oxo or a transfer of O.", "In 47 random cases with a rate, most of them small, a separate search from other random starts gave one over ten times higher in 1 (2%), by 300,000 times, and over ten times lower in 2.", "DFT refines only the potential's lowest saddle for a stage, unless that fails. "], "molecules": {"RhF6": {"spin": "quartet", "reacting_bonds": ["Rh–F 1.81 Å, order 0.90"], "charges_e": ["Rh +1.05"], "dipole_D": 0.0, "symmetry_number": 24}, "Al(CH3)2Cl": {"spin": "singlet", "reacting_bonds": ["Al–Cl 2.11 Å, order 1.14"], "charges_e": ["Al +0.58"], "dipole_D": 2.18, "symmetry_number": 2}, "RhClF5": {"spin": "quartet", "other_spins_over_it_kJ_mol": {"doublet, as one determinant that mixes spins (⟨S²⟩ is 1.76 in ωB97M-V), so the pure spin's gap can be far from this": {"ωB97M-V": 2.3, "PW6B95-D3(BJ)": 16.0, "PBE0-D3(BJ)": 20.1, "r²SCAN-D4": 46.4}}, "reacting_bonds": ["Rh–Cl 2.37 Å, order 0.64"], "charges_e": ["Rh +0.86"], "dipole_D": 4.45, "symmetry_number": 4}, "Al(CH3)2F": {"spin": "singlet", "reacting_bonds": ["Al–F 1.67 Å, order 1.06"], "charges_e": ["Al +0.65"], "dipole_D": 1.97, "symmetry_number": 2}}, "reaction_enthalpy_at_298_K_kJ_mol": {"ωB97M-V": -75.9, "PW6B95-D3(BJ)": -70.7, "PBE0-D3(BJ)": -57.2, "r²SCAN-D4": -52.0, "CCSD(T)": -69.3, "range": "23.9 kJ/mol, 37% of their mean size", "signs": "agree"}, "of_which_zero_point_kJ_mol": -3.7, "reaction_entropy_at_298_K_J_mol_K": 30.9, "ωB97M-V_reaction_free_energy_at_1_bar_kJ_mol": {"100 °C": -87.3, "200 °C": -90.2, "300 °C": -93.1, "400 °C": -95.9}, "paths": [{"whole_spin": "quartet", "tries": 240, "path": "None was found, which doesn't show that the reaction is slow.", "lowest_complexes_found": [{"what": "the products' complex", "enthalpy_over_the_free_reactants_at_298_K_kJ_mol": {"ωB97M-V": -465.9, "PW6B95-D3(BJ)": -452.2, "PBE0-D3(BJ)": -422.0, "r²SCAN-D4": -378.1, "range": "87.8 kJ/mol, 20% of their mean size", "signs": "agree"}, "entropy_at_298_K_J_mol_K": -138.6, "parting": ["Rh–F 3.92 Å, order 0.00", "Al–Cl 4.76 Å, order 0.00"], "forming": ["Rh–Cl 2.16 Å, order 1.19", "Al–F 1.66 Å, order 1.10"], "other_bonds_between_the_two": ["F–Al 1.89 Å, order 0.48", "F–Al 1.82 Å, order 0.58"], "charge_on_the_first_reactants_atoms_e": -0.45, "spin_on_them": 1.8}, {"what": "the reactants' complex", "enthalpy_over_the_free_reactants_at_298_K_kJ_mol": {"ωB97M-V": -372.7, "PW6B95-D3(BJ)": -351.6, "PBE0-D3(BJ)": -327.6, "r²SCAN-D4": -286.9, "range": "85.8 kJ/mol, 26% of their mean size", "signs": "agree"}, "entropy_at_298_K_J_mol_K": -144.0, "parting": ["Rh–F 2.00 Å, order 0.42", "Al–Cl 2.10 Å, order 1.18"], "forming": ["Rh–Cl 4.24 Å, order 0.00", "Al–F 1.85 Å, order 0.54"], "other_bonds_between_the_two": ["F–Al 1.89 Å, order 0.49"], "charge_on_the_first_reactants_atoms_e": -0.17, "spin_on_them": 2.01}]}], "notes_on_the_results": {"doubts": ["At 100 °C and 1 bar a complex's free energy in ωB97M-V is 326 kJ/mol under both the free reactants' and the products'. So once collisions have cooled it the pair can be held there."]}, "run_times": ["search over shapes, conformers and spins, with the learned potential OrbMol-v2, 4 runs (7 to 10 atoms): 19 to 31 s each on 4 vCPUs (AMD EPYC, Intel Xeon).", "ωB97X-D3(BJ) relaxations and vibrations, and single points in four functionals, in PySCF, 2 runs (7 atoms): 7,872 to 8,030 s each on 16 vCPUs (AMD EPYC).", "ωB97X-D3(BJ) relaxations and vibrations, and single points in four functionals, in PySCF, 2 runs (10 atoms): 127 to 141 s each on 4 vCPUs (AMD EPYC).", "search for a reaction's path, with the learned potential OrbMol-v2, 2 runs (17 atoms): 625 to 1,208 s each on 16 vCPUs (AMD EPYC).", "ωB97X-D3(BJ) relaxation of a complex, its vibrations, and single points in four functionals, in PySCF, 2 runs (17 atoms): 2,799 to 5,468 s each on 16 vCPUs (AMD EPYC).", "CCSD(T) in a triple-zeta basis, and MP2 in that and a quadruple-zeta one, in PySCF, 2 runs (7 atoms): 4,445 to 7,225 s each on 16 vCPUs (AMD EPYC, Intel Xeon).", "CCSD(T) in a triple-zeta basis, and MP2 in that and a quadruple-zeta one, in PySCF, 2 runs (10 atoms): 167 to 176 s each on 8 vCPUs (AMD EPYC).", "search for forms with the ligands in other places, with the learned potential OrbMol-v2 (7 atoms): 11 s on 4 vCPUs (Intel Xeon)."]}